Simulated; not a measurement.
{"formula": "Ca2RuF8", "space_group": "C2/m", "property": "a calculation that gave no result", "of": {"calculation": "magnetocrystalline anisotropy", "settings": {"functional": "r2SCAN", "self-consistent": false}}, "method": {"name": "magnetocrystalline anisotropy, for the crystal as relaxed in r²SCAN", "program": "dft"}, "notes": ["The remaining notes are on the crystal's structure and ground state.", "r²SCAN can choose the wrong magnetic order, or give one to a crystal that really has none."], "caution": "The crystal's structure or ground state is in some doubt; see the notes after the results.", "structure": {"cell": {"a": 9.609, "b": 7.253, "c": 4.519, "beta": 109.64}, "sites": [["Ca", "4i", 0.3435, 0, 0.6399], ["Ru", "2a", 0, 0, 0], ["F", "4i", 0.1213, 0, 0.7551], ["F", "4i", 0.4095, 0, 0.1909], ["F", "8j", 0.1356, 0.182, 0.2662]], "relaxed_in": "r²SCAN", "starting_structure": "a guess, made by putting other elements into another crystal's structure, and relaxing or resizing it with learned potentials"}, "ground_state": {"method": "r²SCAN", "program": "dft", "energy_above_hull_meV_per_atom": 0, "magnetic_order": "antiferromagnetic"}, "notes_on_the_results": {"notes": ["The anisotropy is not settled, since second variation couldn't be solved, and self-consistent runs alone aren't made for an order of so low a symmetry. The finest k-mesh has 45 points, with a smearing of 0.05 eV.", "The remaining notes are on the crystal's structure and ground state.", "Without a U, the gap in r²SCAN of a compound with moments on an open d shell can be several times too narrow.", "The ground state leaves out spin–orbit coupling, which is strong on Ru, and can change or remove the moments, and with them the order and any gap."]}, "run_times": {"this_calculation": ["r²SCAN single point with force-theorem magnetic anisotropy, stopped by an error (22 atoms, 45 k-points, spin-polarised): 36 s on 16 vCPUs (AMD EPYC).", "r²SCAN single point (22 atoms, 45 k-points, spin-polarised): 12 s on 16 vCPUs (AMD EPYC).", "pymatgen, Ewald sums of magnetic dipoles: 1 s on 4 vCPUs (Intel Xeon).", "Together these used 13 vCPU-minutes."]}}